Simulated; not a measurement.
{"material": "Fd-3m LuIr₂(100) on P2₁ HfZrO₄(001) [ferroelectric hafnia (100)]", "family": "metals on semiconductors and insulators", "design": {"substrate": "HfZrO4 P2_1", "film": "LuIr2", "fit": 1}, "method": "One abrupt interface between two stoichiometric slabs in vacuum, at 0 K, with the film strained to the substrate. Indices are on the axes of each space group's standard setting. Each crystal was relaxed beforehand in r²SCAN+rVV10 in VASP. The learned potential PET-MAD ranked its faces and endings, and with D3 chose the arrangement, and but for magnetic metals and some other magnets set the film's thinning and inner displacements and each slab's far face, which DFT holds as they are. r²SCAN+rVV10 in our DFT code (PAW, 480 eV, dipole correction) relaxed up to 6 Å on each side of the interface, and the same atoms of each slab alone, for up to three pairs of endings. The values are those of the pair with the highest work of separation less the cost of its two cuts, which is the potential's less what the bare slabs gain in DFT. Band edges are those of the unstrained bulk crystals in HSE06, plus any spin–orbit shift from r²SCAN in VASP, lined up by the atoms' potentials in each slab's middle, and followed to the interface along any field there.", "check_against_measurements": {"summary": "The barriers were compared with published measurements on 249 pairs, whatever face was measured and with a pair's two barriers related by its measured gap, and were 0.45 eV off for electrons and 0.53 for holes (root mean square), with the largest misses on wide gaps. Their differences between two substrates under one metal beat predicting none, though for electrons only narrowly without the gaps of over 5 eV, but those between two metals on one substrate didn't: they were 0.44 eV off against 0.38, though 70% of those measured at 0.2 eV or more had the right sign. The works were compared with those of 62 pairs, mostly from liquid drops on ceramics or glass and then raised by 28% (the median by which the solid metals' calculated surface energies exceed their liquids' measured surface tensions), and were 0.76 J/m² too high on average, most of all on nitrides, SiC and diamond, and their differences were worse than predicting none (1.04 against 0.54 J/m²). The dipole is unchecked. Where two metals' barriers were calculated to differ by 0.65 eV or more, the measured difference was typically a third of that, so a ranking of metals is the calculation's, and may not hold in real contacts. The 25 electron barriers that were calculated at 0.6 eV or less, with 1.5 eV or more for holes, were 0.5 eV too low on average. About a fifth of the library was added after this comparison: most of its magnets, ordered alloys and semimetals, every crystal of over 24 atoms, and those with Pr, Nd or a noble gas. Eleven electron barriers with those metals, seven of them Cr's, were then 0.77 eV off, or 0.43 without Cr on BN, which was 2.2 eV too low. Three more were stopped unfinished.", "properties": {"electron barrier": {"bar": "missed, with an error in a change of substrate of 0.63 eV, against a bar of 0.40 and 1.31 for predicting no change", "least_change_taken_as_resolved": "0.65 eV"}, "hole barrier": {"bar": "missed, with an error in a change of substrate of 0.80 eV, against a bar of 0.40 and 1.71 for predicting no change", "least_change_taken_as_resolved": "0.8 eV"}}, "failed": {"a barrier's change between two metals on one substrate": "an error of 0.44 eV, against a bar of 0.40 and 0.38 for predicting no change", "work of separation": "an error in a change of 1.04 J/m², against a bar of 0.45 and 0.54 for predicting no change"}}, "known_limit": "Against measurements of liquid metals on crystals with a gap, this method's works of separation did worse than predicting no change. They are those of ideal, clean faces, and can be many times the measured ones, above all on diamond, SiC and nitrides. Where our DFT code holds a lanthanide's 4f shell in the core, it uses pslibrary's PAW files with an added f projector. That projector was set by agreement with VASP, so a repeat in VASP isn't wholly independent.", "warnings": ["Under this face, HfZrO₄'s ordered cell has planes with unlike shares of Hf and Zr, where a random alloy's are alike. So its bare levels and the values belong to this ordering and ending, and needn't be the alloy's.", "The 4f electrons of Lu are held in the core, as for a trivalent atom, by pslibrary's PAW files with an added f projector that was set by agreement with VASP.", "HfZrO₄ is a small ordered cell, which stands for a crystal whose mixed atoms are usually disordered. Its gap and band edges may differ from a random one's by a few tenths of an eV.", "Nothing tests how far the two crystals would react in time, or whether this interface could be grown. Other faces, endings or oxygen contents can give very different values."], "caution": "Some of these results are doubtful; see the notes after them.", "substrate": {"formula": "HfZrO4", "space_group": "P2_1", "lattice_lengths_A": [5.039, 5.06, 5.247], "face": "(001)", "cells_in_the_ending": 1, "outer_planes_before_relaxing": "O, O at 0.5 Å, Hf at 1.0 Å, Hf at 1.4 Å (the cut goes through a plane of O₂, and leaves it partly filled, with O)", "on_the_relaxed_bare_face": "each element's outermost atom lies at a depth of 0.0 Å for O, 0.9 Å for Hf and 3.5 Å for Zr", "hse06_gap_eV": 5.72, "r2scan_rvv10_gap_without_spin_orbit_coupling_eV": 4.6, "spin_orbit_coupling_included": true, "bare_ionisation_energy_eV": 8.74, "bare_electron_affinity_eV": 3.02}, "film": {"formula": "LuIr2", "space_group": "Fd-3m", "lattice_lengths_A": [7.431, 7.431, 7.431], "face": "(100)", "cells_in_the_ending": 1, "outer_planes_before_relaxing": "Lu, Ir₂ at 0.9 Å, Lu at 1.9 Å, Ir₂ at 2.8 Å", "on_the_relaxed_bare_face": "each element's outermost atom lies at a depth of 0.0 Å for Lu and 0.8 Å for Ir", "note": "The lattice lengths are the unstrained crystal's, and the bare levels the strained film's.", "bare_work_function_eV": 3.38}, "fit": "1 cell of LuIr₂(100) on 1 of HfZrO₄(001), with [01-1] along [100], in 25.5 Å² and 69 atoms; the film is strained by −3.7% and −4.1% in the plane and +5.0% along its normal", "values": {"electron_barrier_eV": 1.36, "hole_barrier_eV": 4.36, "work_of_separation_J_per_m2": 2.34, "shortest_distance_across_A": 2.1, "interface_dipole_eV": -1.0}, "standard_errors": {"work_of_separation_J_per_m2": 0.1, "electron_barrier_eV": 0.16, "hole_barrier_eV": 0.16, "interface_dipole_eV": 0.24, "shortest_distance_across_A": 0.01}, "definitions": {"electron_barrier_eV": "The substrate's conduction edge less the Fermi level.", "hole_barrier_eV": "The Fermi level less the substrate's valence edge.", "work_of_separation_J_per_m2": "The energy to part the interface into two relaxed slabs, with the film still strained.", "shortest_distance_across_A": "The shortest distance between an atom of the substrate and one of the film.", "interface_dipole_eV": "How far joining raises the film's levels against the substrate's, from where a common vacuum level puts them.", "standard_errors": "Rough allowances for tied endings, a field in a slab, charge in r²SCAN's bands or a semimetal's gap on the k-mesh. They aren't statistical, and leave out the method's own error."}, "search": ["the learned potential PET-MAD, with D3's dispersion, relaxed 64 placings of 6 pairs of endings, and has a work of separation of 2.36 J/m² for this one", "HfZrO₄ ends, before relaxing and in one cell of its face, in O, O at 0.5 Å, Hf at 1.0 Å, Hf at 1.4 Å (the cut goes through a plane of O₂, and leaves it partly filled, with O)", "LuIr₂ ends, before relaxing and in one cell of its face, in Lu, Ir₂ at 0.9 Å, Lu at 1.9 Å, Ir₂ at 2.8 Å", "HfZrO₄'s indices are on its ordered cell's axes, and its (001) is the (100) face of its parent ferroelectric hafnia"], "other_endings": ["in the same DFT with HfZrO₄ ending in O, O at 0.5 Å, Zr at 1.1 Å, Zr at 1.4 Å (the cut goes through a plane of O₂, and leaves it partly filled, with O) and LuIr₂ ending in Ir, Lu at 0.9 Å, Ir₂ at 1.9 Å, Lu at 2.8 Å (the cut goes through a plane of Ir₂, and leaves it partly filled, with Ir), which ranks 0.08 J/m² behind: electron barrier 1.68 eV, hole barrier 4.04 eV, dipole −0.51 eV and work of separation 2.55 J/m², with a bare ionisation energy of 8.58 eV for HfZrO₄, a bare work function of 4.02 eV for LuIr₂ and Lu–O nearest across (its joined cell's furthest atom, of O, moved 0.69 Å)", "in the same DFT with LuIr₂ ending in Ir, Lu at 0.9 Å, Ir₂ at 1.9 Å, Lu at 2.8 Å (the cut goes through a plane of Ir₂, and leaves it partly filled, with Ir), which ranks 0.09 J/m² behind: electron barrier 1.55 eV, hole barrier 4.17 eV, dipole −0.55 eV and work of separation 2.54 J/m², with a bare work function of 4.02 eV for LuIr₂ and Lu–O nearest across (its joined cell's furthest atom, of O, moved 0.70 Å)", "another pair of endings ties with the first, in this ranking or in the potential's alone, so its values could have come first"], "bonding": "shortest distance across 2.10 Å (Lu–O, the film's atom first); contacts within 1.17 times their covalent radii and 0.7 Å of both atoms' shortest: Lu–O 7.8 per nm² at 2.10–2.12 Å, Ir–Hf 7.8 per nm² at 3.12–3.34 Å", "structure": {"cell_A": [[5.039, 0.0, 0.0], [0.0, 5.06, 0.0], [0.0, 0.0, 48.0]], "symbols": "O O Zr Zr O O O O Hf Hf O O O O Zr Zr O O O O Hf Hf O O O O Zr Zr O O O O Hf Hf O O O O Zr Zr O O O O Hf Hf O O Ir Ir Lu Ir Ir Lu Ir Ir Lu Ir Ir Lu Ir Ir Lu Ir Ir Lu Ir Ir Lu", "substrate_atoms": 48, "positions_from_the_learned_potential_A": [[5.01, 1.25, 6.81], [2.55, 3.94, 6.99], [3.82, 2.53, 7.77], [1.22, 0.05, 7.92], [2.29, 1.61, 8.62], [4.96, 3.79, 8.89], [4.92, 1.27, 9.41], [2.31, 4.19, 9.74], [1.2, 2.53, 10.35], [3.86, 0.02, 10.66], [2.83, 1.75, 11.24], [0.19, 3.79, 11.65], [0.18, 1.27, 11.97], [2.89, 4.36, 12.45], [3.86, 2.51, 12.98], [1.18, 5.04, 13.31], [2.14, 1.83, 13.84], [4.84, 3.78, 14.39], [4.83, 1.25, 14.56], [2.17, 4.34, 15.08], [1.16, 2.52, 15.6], [3.87, 5.05, 15.94], [2.86, 1.8, 16.46], [0.2, 3.78, 16.99], [0.19, 1.25, 17.16], [2.9, 4.36, 17.7], [3.86, 2.51, 18.23], [1.18, 5.04, 18.56], [2.14, 1.83, 19.09], [4.84, 3.78, 19.63], [4.83, 1.25, 19.8], [2.17, 4.34, 20.33], [1.16, 2.52, 20.85], [3.87, 5.05, 21.19], [2.86, 1.8, 21.71], [0.18, 3.78, 22.24], [0.17, 1.25, 22.49], [2.86, 4.32, 22.98], [3.84, 2.52, 23.47], [1.16, 5.02, 23.8], [2.18, 1.75, 24.37], [4.91, 3.73, 24.81], [4.89, 1.16, 25.29], [2.24, 4.23, 25.67], [1.21, 2.51, 26.09], [3.86, 4.96, 26.53], [2.68, 1.56, 27.07], [4.87, 3.36, 27.32], [2.48, 2.38, 41.19], [0.01, 2.39, 41.19], [1.25, 4.92, 40.51], [3.76, 3.64, 39.29], [3.76, 1.11, 39.31], [1.24, 2.39, 38.43], [0.0, 4.92, 37.41], [2.5, 4.92, 37.4], [3.76, 2.39, 36.42], [1.24, 1.12, 35.45], [1.24, 3.65, 35.45], [3.76, 4.92, 34.47], [2.5, 2.42, 33.49], [5.01, 2.36, 33.5], [1.24, 4.91, 32.62], [3.82, 3.67, 31.53], [3.69, 1.1, 31.54], [1.19, 2.37, 30.79], [4.99, 0.08, 29.48], [2.33, 4.79, 29.68], [3.66, 2.4, 28.77]], "relaxed_positions_A": [[5.01, 1.25, 6.81], [2.55, 3.94, 6.99], [3.82, 2.53, 7.77], [1.22, 0.05, 7.92], [2.29, 1.61, 8.62], [4.96, 3.79, 8.89], [4.92, 1.27, 9.41], [2.31, 4.19, 9.74], [1.2, 2.53, 10.35], [3.86, 0.02, 10.66], [2.83, 1.75, 11.24], [0.19, 3.79, 11.65], [0.18, 1.27, 11.97], [2.89, 4.36, 12.45], [3.86, 2.51, 12.98], [1.18, 5.04, 13.31], [2.14, 1.83, 13.84], [4.84, 3.78, 14.39], [4.83, 1.25, 14.56], [2.17, 4.34, 15.08], [1.16, 2.52, 15.6], [3.87, 5.05, 15.94], [2.86, 1.8, 16.46], [0.2, 3.78, 16.99], [0.19, 1.25, 17.16], [2.9, 4.36, 17.7], [3.86, 2.51, 18.23], [1.18, 5.04, 18.56], [2.14, 1.83, 19.09], [4.84, 3.78, 19.63], [4.83, 1.25, 19.8], [2.17, 4.34, 20.33], [1.16, 2.52, 20.85], [3.87, 5.05, 21.19], [2.86, 1.8, 21.71], [0.2, 3.79, 22.19], [0.18, 1.25, 22.47], [2.88, 4.33, 22.96], [3.86, 2.52, 23.5], [1.19, 5.04, 23.82], [2.18, 1.78, 24.35], [4.94, 3.73, 24.76], [4.91, 1.15, 25.29], [2.25, 4.27, 25.66], [1.22, 2.55, 26.1], [3.85, 5.02, 26.6], [2.71, 1.64, 27.06], [4.86, 3.38, 27.29], [2.46, 2.45, 41.16], [-0.02, 2.45, 41.16], [1.22, 4.99, 40.48], [3.73, 3.71, 39.26], [3.73, 1.18, 39.28], [1.21, 2.46, 38.4], [-0.03, 4.99, 37.38], [2.47, 4.99, 37.37], [3.73, 2.46, 36.4], [1.21, 1.19, 35.42], [1.21, 3.72, 35.42], [3.73, 4.99, 34.45], [2.47, 2.5, 33.46], [4.99, 2.41, 33.46], [1.21, 4.98, 32.56], [3.81, 3.73, 31.49], [3.65, 1.17, 31.52], [1.18, 2.45, 30.74], [4.99, 0.15, 29.5], [2.36, 4.83, 29.58], [3.68, 2.45, 28.76]], "largest_force_eV_per_A": 0.036}, "notes_on_the_results": {"warnings": ["HfZrO₄'s bare levels, and so the dipole, are those of its partly filled plane, and may be far from a real surface's. So may the line-up, where the crystals hardly bond."]}, "run_times": ["structure search with the learned potential PET-MAD and D3 (69 atoms): 183 s on 16 vCPUs (Intel Xeon).", "r²SCAN+rVV10 potentials and edges of a bulk crystal in our DFT code (12 atoms): 9 s on 16 vCPUs (AMD EPYC).", "HSE06 band edges of a bulk crystal in our DFT code (12 atoms): 15 s on 16 vCPUs (Intel Xeon).", "r²SCAN+rVV10 relaxation of a slab in our DFT code, 6 runs (21 to 69 atoms): 87 to 3,750 s each on 16 vCPUs (Intel Xeon).", "r²SCAN+rVV10 single point of a slab in our DFT code, 5 runs (21 to 69 atoms): 30 to 1,282 s each on 16 vCPUs (AMD EPYC, Intel Xeon).", "r²SCAN+rVV10 relaxation of a slab in our DFT code, 2 runs (48 atoms): 80 to 81 s each on 16 vCPUs (Intel Xeon).", "r²SCAN+rVV10 single point of a slab in our DFT code, 2 runs (48 atoms): 73 to 82 s each on 16 vCPUs (Intel Xeon)."]}